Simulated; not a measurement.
{"series": "Wet etching by OH⁻, with 3 further water molecules: Ge–OH, with H or SiH₃ on the centre", "what_changes": "the number of SiH₃ groups on the centre", "about": "These values are gathered from the members' own records, and the series may have further members that aren't given here. A pair of members is compared in the methods that have both. The methods disagree on it if two put it in opposite orders, each by more than any stated margin, and it's otherwise too close to tell if one is within that margin. Signs are counted likewise. A percentage is null where the mean size is within the margin. Agreement between methods doesn't show that they're right.", "quantities": [{"quantity": "the free-energy barrier at 25 °C, in kJ/mol, as the largest rise from the separate reactants, their complex or an intermediate", "methods_and_checks": ["Each cluster is a free molecule, whose name gives the bond that breaks after a dash, or as atoms 1 and 2 of its SMILES, and one step's rate isn't a film's etch rate. The functionals' values are def2-TZVPD single points by PySCF 2.15.1, in SMD water unless another continuum is named, on B3LYP-D4's structures, which a learned potential proposed, and with B3LYP-D4's vibrations. Any CCSD(T) is Psi4 1.11's DLPNO, with MP2's correction to the basis limit and ωB97M-V's solvation. The separate reactants are the cluster alone, and the etchant with its waters, each at 1 mol/L but for water, which is pure. Every method's barrier is along the path whose top is the lowest found by ωB97M-V, though it may start from a minimum beside that path, and every method's highest free energy is on that same path, which needn't be the lowest by the other methods. These calculations missed their check against measurements. ωB97M-V's barriers are 13 kJ/mol (17%) off on average for molecules in water, and order 49 of 53 clearly different pairs rightly, but its differences are about as far off as the measured ones are large. Against films' etch rates it's 27 kJ/mol (30%) off for Si, Ge and their compounds, and 44 (54%) too low for metals' oxides. It orders only 24 of 35 clear pairs of films rightly, and wrongly makes nitride faster than silica in dilute HF, and Ge slower than Si in H₂O₂.", "Water's own path also runs in such a bath, so a barrier above water's doesn't mean that this etchant slows the step."], "members": [{"member": "GeH₃–OH", "note": "Associative.", "ωB97M-V": 39.1, "PBE0-D3(BJ)": 38.5, "r²SCAN-D4": 32.6, "LC-ωPBE-D3(BJ)": 43.4, "CCSD(T)": 47.7, "ωB97M-V in C-PCM": 32.2}, {"member": "GeH₂(SiH₃)–OH", "note": "Associative.", "ωB97M-V": 39.2, "PBE0-D3(BJ)": 40.8, "r²SCAN-D4": 32.7, "LC-ωPBE-D3(BJ)": 43.9, "CCSD(T)": 49.2, "ωB97M-V in C-PCM": 35.6}, {"member": "GeH(SiH₃)₂–OH", "note": "Associative.", "PBE0-D3(BJ)": 40.9, "r²SCAN-D4": 32.4, "LC-ωPBE-D3(BJ)": 41.8, "ωB97M-V in C-PCM": 33.4}, {"member": "Ge(SiH₃)₃–OH", "note": "Associative.", "ωB97M-V": 28.9, "PBE0-D3(BJ)": 33.2, "r²SCAN-D4": 26.3, "LC-ωPBE-D3(BJ)": 33.3, "ωB97M-V in C-PCM": 28.3}]}, {"quantity": "the path's highest free energy above the separate reactants at 25 °C, in kJ/mol", "methods_and_checks": ["Each cluster is a free molecule, whose name gives the bond that breaks after a dash, or as atoms 1 and 2 of its SMILES, and one step's rate isn't a film's etch rate. The functionals' values are def2-TZVPD single points by PySCF 2.15.1, in SMD water unless another continuum is named, on B3LYP-D4's structures, which a learned potential proposed, and with B3LYP-D4's vibrations. Any CCSD(T) is Psi4 1.11's DLPNO, with MP2's correction to the basis limit and ωB97M-V's solvation. The separate reactants are the cluster alone, and the etchant with its waters, each at 1 mol/L but for water, which is pure. Every method's barrier is along the path whose top is the lowest found by ωB97M-V, though it may start from a minimum beside that path, and every method's highest free energy is on that same path, which needn't be the lowest by the other methods. These calculations missed their check against measurements. ωB97M-V's barriers are 13 kJ/mol (17%) off on average for molecules in water, and order 49 of 53 clearly different pairs rightly, but its differences are about as far off as the measured ones are large. Against films' etch rates it's 27 kJ/mol (30%) off for Si, Ge and their compounds, and 44 (54%) too low for metals' oxides. It orders only 24 of 35 clear pairs of films rightly, and wrongly makes nitride faster than silica in dilute HF, and Ge slower than Si in H₂O₂.", "Water's own path also runs in such a bath, so a barrier above water's doesn't mean that this etchant slows the step."], "members": [{"member": "GeH₃–OH", "ωB97M-V": 39.1, "PBE0-D3(BJ)": 38.5, "r²SCAN-D4": 32.6, "LC-ωPBE-D3(BJ)": 43.4, "CCSD(T)": 47.7, "ωB97M-V in C-PCM": 32.2}, {"member": "GeH₂(SiH₃)–OH", "ωB97M-V": 39.2, "PBE0-D3(BJ)": 40.8, "r²SCAN-D4": 32.7, "LC-ωPBE-D3(BJ)": 43.9, "CCSD(T)": 49.2, "ωB97M-V in C-PCM": 35.6}, {"member": "GeH(SiH₃)₂–OH", "PBE0-D3(BJ)": 40.9, "r²SCAN-D4": 32.4, "LC-ωPBE-D3(BJ)": 41.8, "ωB97M-V in C-PCM": 33.4}, {"member": "Ge(SiH₃)₃–OH", "ωB97M-V": 28.9, "PBE0-D3(BJ)": 33.2, "r²SCAN-D4": 26.3, "LC-ωPBE-D3(BJ)": 33.3, "ωB97M-V in C-PCM": 28.3}]}]}